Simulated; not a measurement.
{"property": "local vibrational modes of a defect", "host": "α-quartz SiO₂", "formula": "SiO2", "defect": "F on a site of O paired with a vacancy of Si", "symbol": "F_O–v_Si", "charge": "-2", "space_group_of_the_host": "P3_221", "series": ["Local modes of F on a site of O paired with another defect, in α-quartz SiO₂", "Local modes of F_O–v_Si in α-quartz SiO₂, by charge", "Local modes of F_O–v_Si(-2) across hosts"], "method": "Every value is calculated by DFT, and not measured, in the plane-wave PAW program VASP 6.6.1, and is in the meta-GGA r²SCAN unless it's under another method's name. The cell has 72 sites, on the lattice of r²SCAN in our DFT code, with one mean-value k-point, a cutoff of 500 eV and the PAW files F_GW_new, O_GW_new and Si. Its charge has a uniform background, and its forces no correction for that. Each run began with a rough one in PBEsol, from neutral atoms, whose mismatch in charge can set off a BRMIX warning there. The form and spin that it starts from were the lowest at this charge in HSE06, in a search of many sites, shapes and spins in our DFT code, on an earlier build, in which this charge is stable for some Fermi levels. That leaves out states whose carrier spreads into the host's bands. Such a search misses a lower form in about 4% of cases. r²SCAN relaxed that start, and moved the light atom (F#1) by ±0.02 Å along three axes. The other force constants began as the perfect supercell's in r²SCAN, with guessed springs for new bonds. Those that a local mode needs were then calculated, by further moves along it, until at least 95% of it lay along calculated moves. That analysis is by our own code. To compare methods, the screened hybrid HSE06 and the GGAs PBEsol and RPBE were each set to relax the defect in that cell, and to move it there along the highest of those modes, up to three (only the highest of a degenerate set), allowing for a small change in their shape. All keep that one lattice. Each method's own would change its values. There is no dispersion term, spin–orbit coupling, temperature or zero-point expansion of the lattice.", "lab_check": "For modes of heavier atoms, r²SCAN passed a check against 45 measured lines in semiconductors, with none in an oxide. It found no mode for one. Its harmonic values of the rest were 2.0% off on average and 9% at worst, and its changes between defects in one host were 8% off, with the right sign in 269 of the 270 that were over 3%. HSE06 was about 2% off, and PBEsol and RPBE 3 to 4% too low. Over both H and heavier atoms, 45 isotope shifts were 4.6% off. Most of the measured lines were read in abstracts, reviews and tables, and no mode in a gap of the host's bands was among them.", "known_error": "In 95 defects in oxides, nitrides and other crystals with wide gaps, a cell of about twice this size changed local modes by 0.5% on average and 2.6% at most, but for one that relaxed otherwise. A 2×2×2 k-mesh changed those of about 120 defects by 0.2% on average and 3% at most. Harder PAW files at 950 eV changed 115 defects' modes by 0.5% on average and 7% at most. Moving every atom changed three defects' by at most 0.2%. A mode near a band's edge can count as local in one cell and not in another, and one can be missed if it's weakly localised, above all in a gap, or if it lies mostly on a displaced neighbour. Under 1,000 cm⁻¹ HSE06's values, which come from its forces, are now and then rough. ", "definitions": "A local mode here lies outside the perfect crystal's phonon bands (over 1% above their top, or in a gap and 2.5% clear of them), and has at least 30% of its kinetic energy on the light atoms and their neighbours. The defect's other atoms may have modes of their own, which are given apart, and only where they were calculated and lie over 2% above the bands. The point group is that of the atoms within about 3 Å of the defect, to 0.05 Å. Modes that it makes degenerate are given as one, at their mean, since the cell's shape and its k-points can split them, and can lower the point group too. Wavenumbers are harmonic unless they're called anharmonic, and are for each element's commonest isotope. Whether a mode shows in infrared absorption or Raman scattering isn't calculated. A light atom's force constants and own wavenumbers are with every other atom held, along its three principal axes, and aren't lines of a spectrum. Its quartiles are those of the wavenumbers among which its kinetic energy along that axis is shared once all atoms move. Inside the host's bands these are rough, since they rest mostly on the perfect crystal's force constants, and are no sharp lines. A small v is a vacancy.", "structure_in_r²SCAN": {"shape": "One O lies between the sites, with 2 Si at 1.60 to 1.84 Å. One F lies on a 2-fold site of O, with 1 Si at 1.57 Å. A 2-fold site of O is empty, 1.44 Å from the O and 2.87 Å from the F. A 4-fold site of Si is empty, 2.84 Å from the O and 1.81 Å from the F. The two empty sites are 1.61 Å apart. Those two atoms are 3.47 Å apart. Of the host's other atoms, these have drawn together: Si–Si from 3.06 to 2.49 Å.", "point_group": "C1", "atoms_Å": {"F#1": "0.000 0.000 0.000", "Si#2": "-1.443 -0.300 -0.529", "O#3": "-1.636 4.282 -2.285", "O#4": "-0.375 5.455 -3.831", "O#5": "1.189 0.428 2.357", "O#6": "2.756 -0.791 1.074"}, "largest_force_left_eV/Å": 0.009}, "electrons_in_r²SCAN": {"net_spin_μB": 1, "moments_in_the_atoms'_spheres_μB": {"O#5": 0.52, "O#6": 0.33}, "least_gap_within_one_spin_at_the_k_point_eV": 1.59, "energies_of_other_net_spins_above_it_unrelaxed_eV": {"3 μB": 6.03}}, "top_of_the_host's_phonon_bands_in_r²SCAN": "1226 cm⁻¹, from the force constants of a perfect cell of 144 sites. Those lack the long-range field of the longest longitudinal optical waves, which may lie higher, or in a gap. Without that field a gap among the optical bands can also close, and a mode in it then isn't listed.", "local_modes": [{"r²SCAN_wavenumber_cm⁻¹": 966, "degeneracy": 1, "lies": "in the gap between the host's phonon bands, from 861 to 1062 cm⁻¹", "motion": "It mainly stretches Si#2–F#1.", "shares_of_its_kinetic_energy": {"F#1": 0.49, "Si#2": 0.41}, "moves_for_a_longest_of_1": {"F#1": "0.92 0.19 0.36", "Si#2": "-0.69 -0.17 -0.25", "O#3": "0.02 0.04 0.03", "O#4": "0.02 0.00 -0.06", "O#6": "0.05 0.04 -0.11"}, "changes_of_bonds_with_those_moves": {"F#1–Si#2": 1.75}, "direction_of_F#1's_move": "69° from the c axis", "isotopes_in_r²SCAN": [{"change": "³⁰Si in place of ²⁸Si at Si#2", "wavenumber_cm⁻¹": 953, "shift_cm⁻¹": -13.4}], "by_method_cm⁻¹": {"r²SCAN": 966, "HSE06": 980, "PBEsol": 949, "RPBE": 939}, "methods'_range_as_%_of_their_mean": 4.3}], "light_atoms_in_r²SCAN": [{"atom": "F#1", "neighbours_Å": {"Si#2": 1.566}, "principal_axes": [{"axis": "-0.91 -0.19 -0.37", "force_constant_eV/Å²": 39.3, "own_wavenumber_cm⁻¹": 750, "quartiles_cm⁻¹": [330, 970, 970]}, {"axis": "-0.18 -0.62 0.77", "force_constant_eV/Å²": 3.58, "own_wavenumber_cm⁻¹": 226, "quartiles_cm⁻¹": [140, 200, 260]}, {"axis": "-0.37 0.77 0.53", "force_constant_eV/Å²": 3.41, "own_wavenumber_cm⁻¹": 221, "quartiles_cm⁻¹": [110, 150, 260]}]}], "bonds_by_method_Å": {"F#1–Si#2": {"r²SCAN": 1.566, "HSE06": 1.562, "PBEsol": 1.575, "RPBE": 1.581}}, "host_crystal": {"primitive_cell_Å": ["4.9192 0.0000 0.0000", "-2.4596 4.2602 0.0000", "0.0000 0.0000 5.4160"], "supercell_matrices": {"72 sites": [[-1, -2, -1], [1, 2, -1], [2, 0, -1]]}}, "run_times": ["r²SCAN relaxation, force constants and local modes, in VASP, in the small cell (71 atoms): 4,733 s on 16 vCPUs (AMD EPYC).", "HSE06 relaxation and displacements, in VASP, in the small cell (71 atoms): 4,852 s on 32 vCPUs (Intel Xeon).", "PBEsol relaxation and displacements, in VASP, in the small cell (71 atoms): 1,566 s on 16 vCPUs (AMD EPYC).", "RPBE relaxation and displacements, in VASP, in the small cell (71 atoms): 1,331 s on 16 vCPUs (Intel Xeon).", "r²SCAN single point at another spin, in VASP, in the small cell, begun again by direct minimisation as density mixing had failed (71 atoms): 1,951 s on 16 vCPUs (AMD EPYC)."]}